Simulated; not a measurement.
{"series": "Ordered monolayers: O–H* + R–Si(OH)₃ → O–Si(OH)₂R* + H₂O; Si(111), with one OH on each top Si atom; 3.91 molecules per nm²", "what_changes": "the tail", "about": "These values are gathered from the members' own records, and the series may have further members that aren't given here. A pair of members is compared in the methods that have both. The methods disagree on it if two put it in opposite orders, each by more than any stated margin, and it's otherwise too close to tell if one is within that margin. Signs are counted likewise. A percentage is null where the mean size is within the margin. Agreement between methods doesn't show that they're right.", "quantities": [{"quantity": "the energy of the equation, per molecule, in eV", "members": [{"member": "R = butyl", "rev-vdW-DF2": -1.18, "r²SCAN+rVV10": -1.16, "optB88-vdW": -1.37, "BEEF-vdW": -0.78}, {"member": "R = octyl", "rev-vdW-DF2": -1.45, "r²SCAN+rVV10": -1.43, "optB88-vdW": -1.78, "BEEF-vdW": -0.96}, {"member": "R = dodecyl", "rev-vdW-DF2": -1.77, "r²SCAN+rVV10": -1.77, "optB88-vdW": -2.26, "BEEF-vdW": -1.09}, {"member": "R = octadecyl", "rev-vdW-DF2": -2.24, "r²SCAN+rVV10": -2.24, "optB88-vdW": -2.95, "BEEF-vdW": -1.59}], "agreement": {"margin": 0.1, "r²SCAN+rVV10 against rev-vdW-DF2": {"on_each_member's_sign": {"agree": 4, "disagree": 0}, "on_each_pair's_order": {"agree": 6, "disagree": 0}, "mean_difference": 0.01, "mean_absolute_difference_as_percent_of_the_mean_size": 0.6, "mean_absolute_difference_in_changes_between_members_as_percent_of_their_mean_size": 2.3}, "optB88-vdW against rev-vdW-DF2": {"on_each_member's_sign": {"agree": 4, "disagree": 0}, "on_each_pair's_order": {"agree": 6, "disagree": 0}, "mean_difference": -0.43, "mean_absolute_difference_as_percent_of_the_mean_size": 25.9, "mean_absolute_difference_in_changes_between_members_as_percent_of_their_mean_size": 49.1}, "BEEF-vdW against rev-vdW-DF2": {"on_each_member's_sign": {"agree": 4, "disagree": 0}, "on_each_pair's_order": {"agree": 6, "disagree": 0}, "mean_difference": 0.555, "mean_absolute_difference_as_percent_of_the_mean_size": 33.4, "mean_absolute_difference_in_changes_between_members_as_percent_of_their_mean_size": 28.6}}}, {"quantity": "the change of work function, in eV"}]}